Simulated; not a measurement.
{"series": "Thermal ALD on ZrSi₂(021) from ZrCpCl3", "what_changes": "the co-reactant", "about": "These values are gathered from the members' own records, and the series may have further members that aren't given here. A pair of members is compared in the methods that have both. The methods disagree on it if two put it in opposite orders, each by more than any stated margin, and it's otherwise too close to tell if one is within that margin. Signs are counted likewise. A percentage is null where the mean size is within the margin. Agreement between methods doesn't show that they're right.", "quantities": [{"quantity": "the width of the film's window of self-limited growth up to 400 °C, in K (25 for each temperature in it)", "methods_and_checks": ["Our own mean-field simulations of thermal ALD on one face of the film, every 25 °C from 50 to 650 °C, with rate constants from plane-wave DFT: rev-vdW-DF2's structures and vibrations, and each functional's single points. Doses are 10 Pa of the precursor for 2 s and 100 Pa of each co-reactant for 10 s. optB88-vdW is close kin to rev-vdW-DF2, and RPBE has no dispersion, which can give a molecule a false barrier to landing. The model has only the film's own surface and buries free carbon only where a quantity says so, so it can miss the decomposition that ends a real window. It assumes that by-products never return, so that an uphill cycle can run, that a dose of Si or B limits itself, and that just one layer of a compound film can react in a cycle, and mixes freely. It also assumes that H and a co-reactant's own species don't crowd the precursor's, though in DFT's layers they do. Many windows rest on that, so a note gives rev-vdW-DF2's value with shared crowding where it differs. Each cycle has its own list of steps, whose choice can change a carbon-bearing precursor's growth hundreds of times, and decide whether there is any. A full layer can jam, since a step's products need their whole size in it, which can give a false lack of growth. Growth can be very sensitive to those sizes: making one residue 7% smaller cut one cycle's a hundredfold, and giving fragments that differ only in H their own sizes, in place of one, moved some onsets by over 200 K, in several functionals alike. Growth counts as the film's where it's near its composition, the precursor doesn't go on depositing with its residues, and no one foreign solid stays favoured, with over one atom a nm² of its foreign elements on the face, through all the doses (in unlimited growth, the precursor's) of the last cycle, or of most of the last ones where they swing. One usually is after some dose, so a real film may be impure. Growth doesn't count as self-limited where a longer dose of the precursor, or of a co-reactant with Al or Zn, was found to raise the deposit steeply, to several layers. All four functionals put every checked deposition from a halide, a carbonyl or RuO4 too far uphill, by about half of its enthalpy's mean size, so a lack of growth, or etching, may be false even where they agree. This model missed our pass mark against published processes (70% of each outcome right, and temperatures within 50 K, better than guessing their median and 75% in order). So did an earlier version, whose cases guided its changes. It ran at its own doses, on flat faces, and is fitted to no case, but wasn't built blind to any. Growth counted, self-limited or not, at any temperature that the paper tried, unless one foreign solid stayed favoured. The figures are rev-vdW-DF2's. Its new cases are too few for a pass. Of 6 processes that grew the metal, it grew it in 3, but all of those are just old cases with one more dose. In 6 that grew an oxide or a nitride, it grew no metal, but nothing else either. For 7 precursors, its temperatures of decomposition were a mean 219 K from the published ones (42% of the absolute temperature; +162 K with its sign), or 120 K (23%; +40 K) if their carbon can become graphite, against 85 K for guessing their median. Many of the published ones are only upper bounds, and one is disputed. On the old cases, which are no test of the changes, it grew the metal in 19 of the 24 that did (RPBE in 4, and rev-vdW-DF2 in 2 if every adsorbate crowds every other), and wrongly in 3 of the 11 that didn't. It was off by 78 K (16%; +58 K) in 18 lowest reported temperatures of growth, against 47 K for guessing, and by 267 K (50%; +255 K) in 8 of decomposition, or 126 K (24%; +37 K) with graphite, against 86 K. Temperatures outside 50 to 650 °C count as those ends, and without graphite 9 of the 15 precursors didn't decompose below 650 °C. Most of the processes that grew the metal burn the ligands of Ru, Rh or Ir, and none confirms the model's growth from a chloride, or of a silicide or an aluminide. The model also missed our pass mark on published processes for Co, Cu, Ni, Pt, W and four nitrides, with no silicide or aluminide among them. They were listed beforehand, but the model was then changed after runs on closely related cycles, and a few weren't calculated. In rev-vdW-DF2 it grew the metal in 13 of 15 that did (7 if every adsorbate crowds every other, and 4 in RPBE), though two of those were only a Cu precursor's own decomposition. The count stayed at 13 until more of nitrogen's steps were added, which made it 14, but that came after these results had been seen, so the gain is no test. It grew the metal in just 2 of 12 more that had been set aside as poorer tests. It grew a conducting nitride in 2 of 10 that did, and only from 450 °C. Of 28 that gave an oxide, another nitride or nothing, it wrongly grew the conductor in 11 (4 with that crowding), and nothing in 14. With O₂ or O₃ as the only co-reactant, all 12 processes of Co, Cu, Ni and W really gave oxides, but it gave the metal in 7. It was off by a mean 122 K (23% of the absolute temperature; +89 K with its sign) in 11 lowest reported temperatures of growth, most of all on the nitrides, against 79 K for guessing their median. In 11 temperatures of decomposition, many only bounds and none on Cu or Ni, it was off by 264 K (51%; +264 K), or 135 K (26%; +84 K) with graphite, against 66 K. Those figures count as 650 °C the 2 that didn't grow below that, and the 7 that didn't decompose (1 with graphite)."], "members": [{"member": "Si2Cl6 and then H2", "note": "The precursor's carbon has no sink in the model's main runs, so any that stays shuts the face, and limits the growth by assumption. A lack of deposition by the precursor alone, or a window's upper end, is therefore no sign that it's stable. In the other limit, if its carbon can also become graphite with no barrier, which may be too easy, the precursor alone first goes on depositing at 450 °C in rev-vdW-DF2. Only bare C atoms and chains become graphite, so any other fragments can jam the face, and delay that by over 100 K.", "rev-vdW-DF2": 0.0, "r²SCAN+rVV10": 0.0, "optB88-vdW": 0.0, "RPBE": 0.0}, {"member": "Si2H6", "note": "The precursor's carbon has no sink in the model's main runs, so any that stays shuts the face, and limits the growth by assumption. A lack of deposition by the precursor alone, or a window's upper end, is therefore no sign that it's stable. In the other limit, if its carbon can also become graphite with no barrier, which may be too easy, the precursor alone first goes on depositing at 450 °C in rev-vdW-DF2. Only bare C atoms and chains become graphite, so any other fragments can jam the face, and delay that by over 100 K.", "rev-vdW-DF2": 0.0, "r²SCAN+rVV10": 0.0, "optB88-vdW": 0.0, "RPBE": 0.0}, {"member": "Si3H8", "note": "The precursor's carbon has no sink in the model's main runs, so any that stays shuts the face, and limits the growth by assumption. A lack of deposition by the precursor alone, or a window's upper end, is therefore no sign that it's stable. In the other limit, if its carbon can also become graphite with no barrier, which may be too easy, the precursor alone first goes on depositing at 450 °C in rev-vdW-DF2. Only bare C atoms and chains become graphite, so any other fragments can jam the face, and delay that by over 100 K.", "rev-vdW-DF2": 0.0, "r²SCAN+rVV10": 0.0, "optB88-vdW": 0.0, "RPBE": 0.0}, {"member": "SiCl4 and then H2", "note": "The precursor's carbon has no sink in the model's main runs, so any that stays shuts the face, and limits the growth by assumption. A lack of deposition by the precursor alone, or a window's upper end, is therefore no sign that it's stable. In the other limit, if its carbon can also become graphite with no barrier, which may be too easy, the precursor alone first goes on depositing at 450 °C in rev-vdW-DF2. Only bare C atoms and chains become graphite, so any other fragments can jam the face, and delay that by over 100 K. ", "rev-vdW-DF2": 0.0, "r²SCAN+rVV10": 0.0, "optB88-vdW": 0.0, "RPBE": 0.0}, {"member": "SiH2Cl2", "note": "The precursor's carbon has no sink in the model's main runs, so any that stays shuts the face, and limits the growth by assumption. A lack of deposition by the precursor alone, or a window's upper end, is therefore no sign that it's stable. In the other limit, if its carbon can also become graphite with no barrier, which may be too easy, the precursor alone first goes on depositing at 450 °C in rev-vdW-DF2. Only bare C atoms and chains become graphite, so any other fragments can jam the face, and delay that by over 100 K. Near or below the simulated amounts of Cl*, DFT's layers rebuild the face or react, so their saturation is unsure, and a real face may go on reacting.", "rev-vdW-DF2": 0.0, "r²SCAN+rVV10": 0.0, "optB88-vdW": 0.0, "RPBE": 0.0}, {"member": "SiH2I2", "note": "The precursor's carbon has no sink in the model's main runs, so any that stays shuts the face, and limits the growth by assumption. A lack of deposition by the precursor alone, or a window's upper end, is therefore no sign that it's stable. In the other limit, if its carbon can also become graphite with no barrier, which may be too easy, the precursor alone first goes on depositing at 450 °C in rev-vdW-DF2. Only bare C atoms and chains become graphite, so any other fragments can jam the face, and delay that by over 100 K. ", "rev-vdW-DF2": 0.0, "r²SCAN+rVV10": 0.0, "optB88-vdW": 0.0, "RPBE": 0.0}, {"member": "SiH3CH3", "note": "The precursor's carbon has no sink in the model's main runs, so any that stays shuts the face, and limits the growth by assumption. A lack of deposition by the precursor alone, or a window's upper end, is therefore no sign that it's stable. In the other limit, if its carbon can also become graphite with no barrier, which may be too easy, the precursor alone first goes on depositing at 450 °C in rev-vdW-DF2. Only bare C atoms and chains become graphite, so any other fragments can jam the face, and delay that by over 100 K.", "rev-vdW-DF2": 0.0, "r²SCAN+rVV10": 0.0, "optB88-vdW": 0.0, "RPBE": 0.0}, {"member": "SiH3Cl", "note": "The precursor's carbon has no sink in the model's main runs, so any that stays shuts the face, and limits the growth by assumption. A lack of deposition by the precursor alone, or a window's upper end, is therefore no sign that it's stable. In the other limit, if its carbon can also become graphite with no barrier, which may be too easy, the precursor alone first goes on depositing at 450 °C in rev-vdW-DF2. Only bare C atoms and chains become graphite, so any other fragments can jam the face, and delay that by over 100 K. Near or below the simulated amounts of Cl*, DFT's layers rebuild the face or react, so their saturation is unsure, and a real face may go on reacting.", "rev-vdW-DF2": 0.0, "r²SCAN+rVV10": 0.0, "optB88-vdW": 0.0, "RPBE": 0.0}, {"member": "SiH3N(CH3)2", "note": "The precursor's carbon has no sink in the model's main runs, so any that stays shuts the face, and limits the growth by assumption. A lack of deposition by the precursor alone, or a window's upper end, is therefore no sign that it's stable. In the other limit, if its carbon can also become graphite with no barrier, which may be too easy, the precursor alone first goes on depositing at 450 °C in rev-vdW-DF2. Only bare C atoms and chains become graphite, so any other fragments can jam the face, and delay that by over 100 K. Near or below the simulated amounts of N*, DFT's layers rebuild the face or react, so their saturation is unsure, and a real face may go on reacting.", "rev-vdW-DF2": 0.0, "r²SCAN+rVV10": 0.0, "optB88-vdW": 0.0, "RPBE": 0.0}, {"member": "SiH4", "note": "The precursor's carbon has no sink in the model's main runs, so any that stays shuts the face, and limits the growth by assumption. A lack of deposition by the precursor alone, or a window's upper end, is therefore no sign that it's stable. In the other limit, if its carbon can also become graphite with no barrier, which may be too easy, the precursor alone first goes on depositing at 450 °C in rev-vdW-DF2. Only bare C atoms and chains become graphite, so any other fragments can jam the face, and delay that by over 100 K.", "rev-vdW-DF2": 0.0, "r²SCAN+rVV10": 0.0, "optB88-vdW": 0.0, "RPBE": 0.0}, {"member": "SiH4 and then H2", "note": "The precursor's carbon has no sink in the model's main runs, so any that stays shuts the face, and limits the growth by assumption. A lack of deposition by the precursor alone, or a window's upper end, is therefore no sign that it's stable. In the other limit, if its carbon can also become graphite with no barrier, which may be too easy, the precursor alone first goes on depositing at 450 °C in rev-vdW-DF2. Only bare C atoms and chains become graphite, so any other fragments can jam the face, and delay that by over 100 K.", "rev-vdW-DF2": 0.0, "r²SCAN+rVV10": 0.0, "optB88-vdW": 0.0, "RPBE": 0.0}, {"member": "SiHCl3 and then H2", "note": "The precursor's carbon has no sink in the model's main runs, so any that stays shuts the face, and limits the growth by assumption. A lack of deposition by the precursor alone, or a window's upper end, is therefore no sign that it's stable. In the other limit, if its carbon can also become graphite with no barrier, which may be too easy, the precursor alone first goes on depositing at 450 °C in rev-vdW-DF2. Only bare C atoms and chains become graphite, so any other fragments can jam the face, and delay that by over 100 K. In rev-vdW-DF2 at 300 to 400 °C a dose converts or removes nearly all of the main solid in the one layer within reach, so with a deeper reach it might go on. Near or below the simulated amounts of Cl*, DFT's layers rebuild the face or react, so their saturation is unsure, and a real face may go on reacting.", "rev-vdW-DF2": 0.0, "r²SCAN+rVV10": 0.0, "optB88-vdW": 0.0, "RPBE": 0.0}], "agreement": {"margin": 25.0, "all methods but RPBE": {"on_each_member's_sign": {"agree": 0, "disagree": 0, "too_close_to_tell": 12}, "on_each_pair's_order": {"agree": 0, "disagree": 0, "too_close_to_tell": 66}}, "all methods": {"on_each_member's_sign": {"agree": 0, "disagree": 0, "too_close_to_tell": 12}, "on_each_pair's_order": {"agree": 0, "disagree": 0, "too_close_to_tell": 66}}, "r²SCAN+rVV10 against rev-vdW-DF2": {"on_each_member's_sign": {"agree": 0, "disagree": 0, "too_close_to_tell": 12}, "on_each_pair's_order": {"agree": 0, "disagree": 0, "too_close_to_tell": 66}, "mean_difference": 0.0, "mean_absolute_difference_as_percent_of_the_mean_size": null, "mean_absolute_difference_in_changes_between_members_as_percent_of_their_mean_size": null}, "optB88-vdW against rev-vdW-DF2": {"on_each_member's_sign": {"agree": 0, "disagree": 0, "too_close_to_tell": 12}, "on_each_pair's_order": {"agree": 0, "disagree": 0, "too_close_to_tell": 66}, "mean_difference": 0.0, "mean_absolute_difference_as_percent_of_the_mean_size": null, "mean_absolute_difference_in_changes_between_members_as_percent_of_their_mean_size": null}, "RPBE against rev-vdW-DF2": {"on_each_member's_sign": {"agree": 0, "disagree": 0, "too_close_to_tell": 12}, "on_each_pair's_order": {"agree": 0, "disagree": 0, "too_close_to_tell": 66}, "mean_difference": 0.0, "mean_absolute_difference_as_percent_of_the_mean_size": null, "mean_absolute_difference_in_changes_between_members_as_percent_of_their_mean_size": null}}}]}